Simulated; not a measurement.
{"film": "amorphous In–Zn oxide (In:Zn = 1:2)", "defect": "one F in place of an O", "series": "F atoms in place of O in amorphous In–Zn oxide (In:Zn = 1:2), from site to site", "method": "Plane-wave PAW DFT in our DFT code, at the one k-point (¼, ¼, ¼) and at the film's own fixed lattice. r²SCAN found the structures, with the middle of a smooth cutoff at 330 eV in the searches and then at 540 eV. HSE06, DD-PBE0 and HISS are single points at those structures, at 510 eV. DD-PBE0 has 1/ε∞ = 0.249 of exact exchange, by the film's calculated ε∞, and HISS is a double range-separated hybrid. An even number of electrons was relaxed without spin, and then tested for a lower magnetic state in r²SCAN, but not in the hybrids. \"HSE06, relaxed\" is no single point, but has each structure converged again in HSE06. At each charge DFT relaxed starting structures about the site. Where a first round of those gave a form of the wanted sort, with an even number of electrons, a learned potential proposed more. The lowest form of that sort was taken, which needn't be the lowest in the cell. Where hops were searched, it then settled, step by step, into any lower minimum that it reaches with its charge kept, either over less than 0.2 eV or, if that minimum is no hop away, by a way no higher than its lowest hop. The film wasn't annealed about it. At +1 it's the ion F⁻ at the chosen O's site, or within 2.5 Å of it. At −1, r²SCAN searched for a form that traps two further electrons on metals, of which one lies within 4.2 Å of that site or of the ion. Where there is none, or the level (+1/−1) lies over the conduction edge, it's a shallow donor as far as this search shows, and any such trap is at most metastable. Its starts had the ion at or beside its site, so that form and level are for an ion that has had no time to diffuse away. Parting into a neutral vacancy and a distant ion is often lower, and is estimated apart, where both were calculated. That adds the vacancy's formation energy to that of the added ion that is its cell's lowest in r²SCAN, with no interaction or barrier. Charge 0 wasn't searched, since all three traps of one electron that we tested gave it to the band in a larger cell. A hop moves the defect by over 1.5 Å, or changes which anions are bonded to each other. It keeps its charge all the way, and in r²SCAN has a barrier back of at least 0.15 eV. Ways on which the charge leaves for a band weren't aimed at, and don't count. A move of under 2.5 Å counts only if the ion both loses a metal and gains one. Changing places with an O was hardly searched. A hop may only cross the void that it's in, and leaving that can take several times as much, so the lowest doesn't show how mobile it is. Its hops were aimed at places between the film's atoms. Most leave its own site vacant, though an O may move in. Those by way of a second vacancy, which may be far lower, weren't searched. A hop's barrier is r²SCAN's highest saddle over the start, with no zero-point energy or correction for images. Where it has several, those within 0.1 eV of that one were tested too, and some lower ones, as where its prefactor is large. Its rate adds the waiting time over any of them that lengthens the wait by a quarter or more in some method. An untested one may still be the slowest. A rate is along that one way, and counts no time in any minimum but the start. A hop's end may fall further. A single hop may be undone, so these aren't the activation energies of diffusion. Climbing-image nudged elastic bands (NEBs) ran towards the likeliest neighbouring minima. A saddle was sought at each hump, and any that converged was relaxed down both sides, until saddles, or NEBs with no hump, joined the two ends, or a few rounds had run. The lowest hops found are given, with each sort of end in turn. Rates are from harmonic transition-state theory with quantum modes and no thermal expansion, times Skodje and Truhlar's tunnelling factor for a parabolic barrier. A prefactor is one saddle's rate divided by exp(−barrier/kT), so it includes the zero-point energy, which the barrier leaves out. Every method's rate has r²SCAN's prefactor, in which any other mode within 15 cm⁻¹ of zero counts as 15. The modes are the whole cell's, at the lower cutoff. Structures and charges are r²SCAN's. A way that was still unjoined after a few rounds of NEBs was dropped, unless those put it under every joined hop, in which case more were run. In, Ga and Zn count as bonded to O, F or N within 2.65, 2.35 and 2.5 Å, and to Cl within 0.35 more. Two anions are bonded within 2.1 Å, or 2.3 with Cl. A metal's count of O leaves out an added O₂. Its bond to O is broken or made if it passes that length by 0.15 Å on both sides.", "film's_making": "The film is modelled by 7 cubic, periodic and stoichiometric cells of 156 atoms, with no surface and no hydrogen of their own. A learned potential cooled each from a melt, at 10 K/ps from 1,900 to 700 K, at no pressure. 1 more of this film's cells was dropped for beginning to crystallise. r²SCAN relaxed the cells to zero pressure, though a cube keeps a shear stress of about 1 GPa, and aged them: it put a vacancy (neutral, and +2) or a proton at each O, or a hydride beside each metal atom, relaxed, undid that and relaxed again, and kept any form that was over 0.04 eV lower with no O–O or metal–metal bond. A wider search can still find lower ones. A sputtered or ALD film isn't made so, and its structure may differ.", "known_errors": "At 14 sites of seven such defects in two compositions, r²SCAN's search was repeated with about twice the starts and paths. Two, of F and Cl in an O's place, found lower starts and hadn't ended. Of the others' 14 lowest barriers, eight stayed within 0.05 eV, and six fell, by 3 to 23%, so a lower hop is often missed. Converged again in cells four times as large, in r²SCAN at the lower cutoff, 13 barriers moved by 0.06 eV (root mean square; 4% of their mean), and one of them by about 20%. Another, which moves 26 atoms, didn't converge there. At the same structures, 94 r²SCAN barriers, none of them O₂'s, differed in VASP by 0.05 eV (root mean square; 4% of their mean), and the oxide ion's by 9%. Against the RPA at the same structures, 131 barriers of F, Cl, N₂ and the oxide ion differed by 8% in r²SCAN, 4% in HSE06, 5% in DD-PBE0 and 14% in HISS (root mean squares, over their mean of 1.3 eV). These defects' prefactors weren't tested, and nor was the harmonic approximation.", "lab_check": "We know of no measured barrier or rate that is surely this defect's, so these values are unchecked.", "cell": {"atoms": "In24 Zn48 O84", "side_Å": 12.61, "film's_density_g/cm³": 6.17}, "site": "cell 6, site 146 (In2Zn2), an O that was chosen at random, apart from its cell's others", "charges": [{"charge": "+1", "start": {"it_is": "a fluoride ion", "its_anions": [{"atom": "F", "its_metals_(and_how_many_O_each_has)": "Zn at 2.09 Å (4 O), In at 2.20 Å (4 O), Zn at 2.45 Å (5 O)", "Bader_charge_e": -0.81}]}, "search": "18 relaxations at neighbouring places, 20 NEBs and 17 saddles, some of which may be the same", "hops": [{"hop": "F moves to another place", "its_move_Å": 4.58, "its_metals": {"kept": "In", "lost": "Zn2", "gained": "InZn"}, "from_its_site_at_the_start_and_the_end_Å": [0.4, 4.8], "an_O_ends_within_1_Å_of_where_it_was": false, "saddles_on_the_way": 1, "film's_change": {"furthest_move": "F by 4.58 Å", "move_over_0.5_Å": "1 F, 4 O, 2 Zn and 1 In", "bonds_broken": "2 In–O and 3 Zn–O", "bonds_made": "2 In–O and 3 Zn–O"}, "saddle": {"its_unstable_mode_moves_most": "F", "its_anions": [{"atom": "F", "its_metals_(and_how_many_O_each_has)": "Zn at 2.09 Å (3 O), In at 2.09 Å (4 O), In at 2.31 Å (5 O), In at 2.44 Å (5 O)", "Bader_charge_e": -0.81}], "atoms_within_3.5_Å_of_the_moving_F_xyz": "F 0.00 0.00 0.00; Zn 1.92 -0.42 -0.69; In -1.54 1.24 0.71; In -1.01 -1.12 -1.75; O 1.59 -1.62 0.75; O -1.73 1.00 -1.40; In 0.93 -0.32 2.24; O 0.81 -0.35 -2.37; O -1.23 -0.30 2.29; O 0.89 1.81 1.71; O -2.29 -1.85 -0.31; Zn -0.32 1.53 -2.76; O 2.95 1.20 -0.65; Zn -1.97 -2.05 1.58", "imaginary_wavenumber_cm⁻¹": 77}, "end": {"it_is": "a fluoride ion", "its_anions": [{"atom": "F", "its_metals_(and_how_many_O_each_has)": "In at 2.17 Å (4 O), Zn at 2.18 Å (3 O), In at 2.33 Å (4 O)", "Bader_charge_e": -0.81}]}, "end_over_the_start_eV": {"r²SCAN": 1.2, "HSE06": 1.39, "DD-PBE0": 1.39, "HISS": 1.62, "HSE06, relaxed": 1.38}, "barrier_eV": {"r²SCAN": 2.25, "HSE06": 2.4, "DD-PBE0": 2.4, "HISS": 2.47, "HSE06, relaxed": 2.39}, "barrier's_range_across_methods": {"eV": 0.22, "percent_of_their_mean": 9}, "zero-point_change_eV": 0.0, "rates": {"100 °C": {"prefactor_THz": 34.0, "log10_of_the_rate_per_second": {"r²SCAN": -16.8, "HSE06": -18.9, "DD-PBE0": -18.8, "HISS": -19.8, "HSE06, relaxed": -18.8}, "range_in_decades": 3.0}, "250 °C": {"prefactor_THz": 36.0, "log10_of_the_rate_per_second": {"r²SCAN": -8.1, "HSE06": -9.6, "DD-PBE0": -9.5, "HISS": -10.2, "HSE06, relaxed": -9.5}, "range_in_decades": 2.1}, "400 °C": {"prefactor_THz": 36.0, "log10_of_the_rate_per_second": {"r²SCAN": -3.3, "HSE06": -4.4, "DD-PBE0": -4.4, "HISS": -4.9, "HSE06, relaxed": -4.3}, "range_in_decades": 1.6}}}], "barriers_of_the_other_hops_that_were_found,_in_r²SCAN_at_the_lower_cutoff_eV": [2.29, 2.29, 2.33, 2.34, 2.49]}], "note_on_the_runs": "A run of rough relaxations has up to four, with the time of all and the steps of the longest.", "run_times": ["rough r²SCAN relaxations of a search, in our DFT code, 5 runs (156 atoms): 388 to 738 s each on 4 vCPUs (AMD EPYC, AMD EPYC 9755, Intel Xeon).", "rough r²SCAN bands, with their saddles and descents, in our DFT code, 20 runs (156 atoms): 226 to 2,632 s each on 4 vCPUs (AMD EPYC, AMD EPYC 9755, Intel Xeon).", "r²SCAN saddle search and single point, in our DFT code (156 atoms): 293 s on 8 vCPUs (Intel Xeon 6975P-C).", "single points in HSE06, DD-PBE0, HISS, with the search for lower states, in our DFT code, 2 runs (156 atoms): 40 to 43 s each on one H100.", "HSE06 saddle search and single point, in our DFT code (156 atoms): 34 s on one H100.", "r²SCAN relaxation and single point, in our DFT code (156 atoms): 243 s on 8 vCPUs (AMD EPYC 9755).", "HSE06 relaxation and single point, in our DFT code (156 atoms): 35 s on one H100.", "the whole cell's rough r²SCAN force constants, by finite differences, in our DFT code, 2 runs (156 atoms): 172 to 209 s each on one H100."]}